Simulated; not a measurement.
{"formula": "Ag3SbF12", "space_group": "P-1", "property": "band gap", "method": {"name": "HSE06, without phonons or spin–orbit coupling, but for the values that name the coupling", "program": "dft", "known_error": "We have no test on such magnets, and in our tests on 44 magnetic insulators of 3d metals HSE06 missed the measured gap by 0.7 eV on average."}, "notes": ["The least direct gap is taken within one spin.", "That is with the moments along c, and is only an estimate, since a magnet's band edges may be other states in the two methods.", "Coordinates of k are in the reciprocal axes of the conventional cell.", "The remaining notes are on the crystal's structure and ground state.", "r²SCAN can choose the wrong magnetic order, or give one to a crystal that really has none."], "values": {"band_gap_eV": 1.58, "gap_type": "between opposite spins", "valence_top_at": "zone-boundary point k = (0.5, 0, 0)", "conduction_bottom_at": "zone-boundary point k = (0, 0, 0.5)", "least_direct_gap_eV": 1.8, "least_direct_gap_at": "zone-boundary point k = (0, 0, 0.5)", "band_gap_with_spin_orbit_eV": 1.57, "sizes_of_the_largest_moments_within_atomic_spheres_μB": {"Ag": 0.58}}, "structure": {"cell": {"a": 5.321, "b": 5.751, "c": 7.857, "alpha": 80.23, "beta": 84.71, "gamma": 87.17}, "sites": [["Ag", "1a", 0, 0, 0], ["Ag", "1b", 0, 0, 0.5], ["Ag", "1e", 0.5, 0.5, 0], ["Sb", "1h", 0.5, 0.5, 0.5], ["F", "2i", 0.1045, 0.0048, 0.7432], ["F", "2i", 0.186, 0.6654, 0.0718], ["F", "2i", 0.2332, 0.3583, 0.414], ["F", "2i", 0.336, 0.2019, 0.0571], ["F", "2i", 0.2991, 0.5129, 0.708], ["F", "2i", 0.3686, 0.8062, 0.4087]], "relaxed_in": "r²SCAN", "starting_structure": "a guess, made by putting other elements into another crystal's structure, and relaxing or resizing it with learned potentials"}, "ground_state": {"method": "r²SCAN", "program": "dft", "energy_above_hull_meV_per_atom": 2, "band_gap_eV": 0.22, "band_gap_with_spin_orbit_eV": 0.21, "magnetic_order": "ferrimagnetic"}, "notes_on_the_results": {"notes": ["The valence top is in the spin of the negative moments, and the conduction bottom in the other.", "The gap with spin–orbit coupling is HSE06's, less the 0.01 eV that the coupling takes from the gap in r²SCAN on this structure.", "The coupling changes the ground state's gap, and its direct gaps on average, by so little that the bands are taken not to be inverted by it.", "The remaining notes are on the crystal's structure and ground state.", "Its opposed Ag moments are equal, as in an antiferromagnet, and it counts as ferrimagnetic only because no symmetry relates their sites."]}, "run_times": {"this_property": ["HSE06 single point with band energies, 2 runs (16 atoms, 32 k-points, spin-polarised): 58 s (bands at 5 k-points) and 81 s (bands at 7 k-points) on 16 vCPUs (AMD EPYC)."]}}